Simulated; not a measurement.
{"formula": "Ba3La2MoO9", "space_group": "P-3m1", "property": "band gap", "method": {"name": "HSE06, without phonons or spin–orbit coupling, but for the values that name the coupling", "program": "dft", "known_error": "In our tests on 25 oxides of early transition metals to which it gave 2 to 4 eV, HSE06 missed the measured gap, mostly an edge of absorption, by 0.4 eV on average, and was usually too wide."}, "structure": {"cell": {"a": 6.303, "c": 7.527}, "sites": [["Ba", "1a", 0, 0, 0], ["Ba", "2d", "1/3", "2/3", 0.2968], ["La", "2d", "1/3", "2/3", 0.8124], ["Mo", "1b", 0, 0, 0.5], ["O", "3e", 0.5, 0, 0], ["O", "6i", 0.1433, 0.8567, 0.6482]], "relaxed_in": "r²SCAN", "starting_structure": "a guess, made by putting other elements into another crystal's structure, and relaxing or resizing it with learned potentials"}, "values": {"band_gap_eV": 3.41, "gap_type": "indirect", "valence_top_at": "A", "conduction_bottom_at": "Γ", "least_direct_gap_eV": 3.46, "least_direct_gap_at": "Γ", "band_gap_with_spin_orbit_eV": 3.34}, "ground_state": {"method": "r²SCAN", "program": "dft", "energy_above_hull_meV_per_atom": 94, "band_gap_eV": 2.41, "magnetic_order": "none"}, "notes_on_the_results": {"notes": ["The gap with spin–orbit coupling is HSE06's, less the 0.07 eV that the coupling takes from the gap in r²SCAN on this structure."]}, "run_times": {"this_property": ["HSE06 single point with band energies (15 atoms, 36 k-points, bands at 4 k-points): 23 s on 16 vCPUs (AMD EPYC).", "r²SCAN+SOC single point with band energies (15 atoms, 36 k-points, with a search for the band edges over many further k-points): 17 s on 16 vCPUs (AMD EPYC).", "Together these used 11 vCPU-minutes.", "Of these, the runs added for a study of the band edges with spin–orbit coupling (methods run: r²SCAN+SOC) used 4.5 vCPU-minutes.", "A calculation may also rest on runs that weren't added for it."]}}